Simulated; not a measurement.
{"series": "Paramagnetic pairs with a vacancy of Mg in rock-salt MgO, at the charge +2", "what_changes": "its partner (a small v is a vacancy)", "about": "These values are gathered from the members' own records, and the series may have further members that aren't given here. A pair of members is compared in the methods that have both. The methods disagree on it if two put it in opposite orders, each by more than any stated margin, and it's otherwise too close to tell if one is within that margin. Signs are counted likewise. A percentage is null where the mean size is within the margin. Agreement between methods doesn't show that they're right.", "quantities": [{"quantity": "the principal hyperfine coupling of ²⁵Mg, for the shell and along the axis where it's largest in HSE06, in MHz", "methods_and_checks": ["These are calculated by DFT in VASP, in HSE06, a dielectric-dependent PBE0, r²SCAN and PBEsol, all at HSE06's static structure, with no spin–orbit coupling. Even in the hybrids, a small isotropic part can be off by tens of per cent or more for that reason, as each record's tests on radicals show. Each cell has one k-point. For the same spin density a coupling goes as 1/S. Against measured couplings, HSE06's median error in size was 7% for nuclei other than transition-metal guests' own, which passed our check, and 39% for those, which missed it: d³ and d⁵ ions were too small, and the d⁷ and d⁸ ions of Co, Ni and Cu too large."], "members": [{"member": "B_Mg, S = 1/2", "HSE06": 2.79, "DD-PBE0": 2.68, "r²SCAN": 2.61, "PBEsol": 1.65}, {"member": "F_O, S = 3/2", "note": "another state is close", "HSE06": 2.21, "DD-PBE0": 2.13, "r²SCAN": 1.7, "PBEsol": 1.1}, {"member": "Ga_Mg, S = 3/2", "HSE06": 2.14, "DD-PBE0": 2.01, "r²SCAN": 1.75, "PBEsol": 1.14}, {"member": "Sc_Mg, S = 3/2", "HSE06": 2.17, "DD-PBE0": 2.04, "r²SCAN": 1.73, "PBEsol": 1.12}, {"member": "Ti_Mg, S = 1", "HSE06": 3.21, "DD-PBE0": 3.13, "r²SCAN": 2.5, "PBEsol": 1.69}], "agreement": {"margin": 1.0, "all methods": {"on_each_member's_sign": {"agree": 5, "disagree": 0}, "on_each_pair's_order": {"agree": 0, "disagree": 0, "too_close_to_tell": 10}}, "DD-PBE0 against HSE06": {"on_each_member's_sign": {"agree": 5, "disagree": 0}, "on_each_pair's_order": {"agree": 2, "disagree": 0, "too_close_to_tell": 8}, "mean_difference": -0.106, "mean_absolute_difference_as_percent_of_the_mean_size": 4.2, "mean_absolute_difference_in_changes_between_members_as_percent_of_their_mean_size": null}, "r²SCAN against HSE06": {"on_each_member's_sign": {"agree": 5, "disagree": 0}, "on_each_pair's_order": {"agree": 0, "disagree": 0, "too_close_to_tell": 10}, "mean_difference": -0.446, "mean_absolute_difference_as_percent_of_the_mean_size": 17.8, "mean_absolute_difference_in_changes_between_members_as_percent_of_their_mean_size": null}, "PBEsol against HSE06": {"on_each_member's_sign": {"agree": 5, "disagree": 0}, "on_each_pair's_order": {"agree": 0, "disagree": 0, "too_close_to_tell": 10}, "mean_difference": -1.16, "mean_absolute_difference_as_percent_of_the_mean_size": 46.5, "mean_absolute_difference_in_changes_between_members_as_percent_of_their_mean_size": null}}}, {"quantity": "the principal hyperfine coupling of ¹⁷O, for the shell and along the axis where it's largest in HSE06, in MHz", "methods_and_checks": ["These are calculated by DFT in VASP, in HSE06, a dielectric-dependent PBE0, r²SCAN and PBEsol, all at HSE06's static structure, with no spin–orbit coupling. Even in the hybrids, a small isotropic part can be off by tens of per cent or more for that reason, as each record's tests on radicals show. Each cell has one k-point. For the same spin density a coupling goes as 1/S. Against measured couplings, HSE06's median error in size was 7% for nuclei other than transition-metal guests' own, which passed our check, and 39% for those, which missed it: d³ and d⁵ ions were too small, and the d⁷ and d⁸ ions of Co, Ni and Cu too large."], "members": [{"member": "B_Mg, S = 1/2", "HSE06": -263.0, "DD-PBE0": -286.0, "r²SCAN": -266.0, "PBEsol": -189.0}, {"member": "F_O, S = 3/2", "note": "another state is close", "HSE06": -90.5, "DD-PBE0": -98.5, "r²SCAN": -84.3, "PBEsol": -50.4}, {"member": "Ga_Mg, S = 3/2", "HSE06": -90.4, "DD-PBE0": -97.3, "r²SCAN": -87.9, "PBEsol": -52.3}, {"member": "Sc_Mg, S = 3/2", "HSE06": -89.4, "DD-PBE0": -96.5, "r²SCAN": -85.3, "PBEsol": -50.6}, {"member": "Ti_Mg, S = 1", "HSE06": -135.0, "DD-PBE0": -148.0, "r²SCAN": -126.0, "PBEsol": -75.9}], "agreement": {"margin": 1.0, "all methods": {"on_each_member's_sign": {"agree": 5, "disagree": 0}, "on_each_pair's_order": {"agree": 7, "disagree": 1, "too_close_to_tell": 2}}, "DD-PBE0 against HSE06": {"on_each_member's_sign": {"agree": 5, "disagree": 0}, "on_each_pair's_order": {"agree": 8, "disagree": 0, "too_close_to_tell": 2}, "mean_difference": -11.6, "mean_absolute_difference_as_percent_of_the_mean_size": 8.7, "mean_absolute_difference_in_changes_between_members_as_percent_of_their_mean_size": 9.7}, "r²SCAN against HSE06": {"on_each_member's_sign": {"agree": 5, "disagree": 0}, "on_each_pair's_order": {"agree": 7, "disagree": 0, "too_close_to_tell": 3}, "mean_difference": 3.76, "mean_absolute_difference_as_percent_of_the_mean_size": 3.7, "mean_absolute_difference_in_changes_between_members_as_percent_of_their_mean_size": 7.1}, "PBEsol against HSE06": {"on_each_member's_sign": {"agree": 5, "disagree": 0}, "on_each_pair's_order": {"agree": 7, "disagree": 0, "too_close_to_tell": 3}, "mean_difference": 50.0, "mean_absolute_difference_as_percent_of_the_mean_size": 37.4, "mean_absolute_difference_in_changes_between_members_as_percent_of_their_mean_size": 23.5}}}]}